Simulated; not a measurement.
{"material": "I4/mcm CuAl₂(110) on P-3m1 CaCd₂Sb₂(0001)", "family": "metals on semiconductors and insulators", "design": {"substrate": "CaCd2Sb2", "film": "CuAl2", "fit": 1}, "method": "One abrupt interface between two stoichiometric slabs in vacuum, at 0 K, with the film strained to the substrate. Indices are on the axes of each space group's standard setting. Each crystal was relaxed beforehand in r²SCAN+rVV10 in VASP. The learned potential PET-MAD ranked its faces and endings, and with D3 chose the arrangement, and but for magnetic metals and some other magnets set the film's thinning and inner displacements and each slab's far face, which DFT holds as they are. r²SCAN+rVV10 in our DFT code (PAW, 480 eV, dipole correction) relaxed up to 6 Å on each side of the interface, and the same atoms of each slab alone, for up to three pairs of endings. The values are those of the pair with the highest work of separation less the cost of its two cuts, which is the potential's less what the bare slabs gain in DFT. Band edges are those of the unstrained bulk crystals in HSE06, plus any spin–orbit shift from r²SCAN in VASP, lined up by the atoms' potentials in each slab's middle, and followed to the interface along any field there.", "check_against_measurements": {"summary": "The barriers were compared with published measurements on 249 pairs, whatever face was measured and with a pair's two barriers related by its measured gap, and were 0.45 eV off for electrons and 0.53 for holes (root mean square), with the largest misses on wide gaps. Their differences between two substrates under one metal beat predicting none, though for electrons only narrowly without the gaps of over 5 eV, but those between two metals on one substrate didn't: they were 0.44 eV off against 0.38, though 70% of those measured at 0.2 eV or more had the right sign. The works were compared with those of 62 pairs, mostly from liquid drops on ceramics or glass and then raised by 28% (the median by which the solid metals' calculated surface energies exceed their liquids' measured surface tensions), and were 0.76 J/m² too high on average, most of all on nitrides, SiC and diamond, and their differences were worse than predicting none (1.04 against 0.54 J/m²). The dipole is unchecked. Where two metals' barriers were calculated to differ by 0.65 eV or more, the measured difference was typically a third of that, so a ranking of metals is the calculation's, and may not hold in real contacts. The 25 electron barriers that were calculated at 0.6 eV or less, with 1.5 eV or more for holes, were 0.5 eV too low on average. About a fifth of the library was added after this comparison: most of its magnets, ordered alloys and semimetals, every crystal of over 24 atoms, and those with Pr, Nd or a noble gas. Eleven electron barriers with those metals, seven of them Cr's, were then 0.77 eV off, or 0.43 without Cr on BN, which was 2.2 eV too low. Three more were stopped unfinished.", "properties": {"electron barrier": {"bar": "missed, with an error in a change of substrate of 0.63 eV, against a bar of 0.40 and 1.31 for predicting no change", "least_change_taken_as_resolved": "0.65 eV"}, "hole barrier": {"bar": "missed, with an error in a change of substrate of 0.80 eV, against a bar of 0.40 and 1.71 for predicting no change", "least_change_taken_as_resolved": "0.8 eV"}}, "failed": {"a barrier's change between two metals on one substrate": "an error of 0.44 eV, against a bar of 0.40 and 0.38 for predicting no change", "work of separation": "an error in a change of 1.04 J/m², against a bar of 0.45 and 0.54 for predicting no change"}}, "known_limit": "Against measurements of liquid metals on crystals with a gap, this method's works of separation did worse than predicting no change. They are those of ideal, clean faces, and can be many times the measured ones, above all on diamond, SiC and nitrides.", "warnings": ["Nothing tests how far the two crystals would react in time, or whether this interface could be grown. Other faces, endings or oxygen contents can give very different values."], "caution": "Some of these results are doubtful; see the notes after them.", "substrate": {"formula": "CaCd2Sb2", "space_group": "P-3m1", "lattice_lengths_A": [4.666, 4.666, 7.579], "face": "(0001)", "cells_in_the_ending": 1, "outer_planes_before_relaxing": "Cd, Sb at 1.0 Å, Ca at 2.8 Å", "on_the_relaxed_bare_face": "each element's outermost atom lies at a depth of 0.0 Å for Cd, 0.5 Å for Sb and 2.5 Å for Ca", "hse06_gap_eV": 0.58, "r2scan_rvv10_gap_without_spin_orbit_coupling_eV": 0.54, "spin_orbit_coupling_included": true, "bare_ionisation_energy_eV": 4.0, "bare_electron_affinity_eV": 3.42}, "film": {"formula": "CuAl2", "space_group": "I4/mcm", "lattice_lengths_A": [5.99, 5.99, 4.791], "face": "(110)", "cells_in_the_ending": 1, "outer_planes_before_relaxing": "Al, Cu₂ at 0.8 Å, Al at 1.5 Å, Al₂ at 2.9 Å", "on_the_relaxed_bare_face": "each element's outermost atom lies at a depth of 0.0 Å for Al and 0.6 Å for Cu", "note": "The lattice lengths are the unstrained crystal's, and the bare levels the strained film's.", "bare_work_function_eV": 4.38}, "fit": "1 cell of CuAl₂(110) on 1 of CaCd₂Sb₂(0001), with [1-11] along [11-20], in 18.9 Å² and 33 atoms; the film is strained by −2.6% and −4.6% in the plane and +2.9% along its normal", "values": {"electron_barrier_eV": 0.63, "hole_barrier_eV": -0.05, "work_of_separation_J_per_m2": 1.49, "shortest_distance_across_A": 2.76, "interface_dipole_eV": 0.33}, "standard_errors": {"electron_barrier_eV": 0.05, "hole_barrier_eV": 0.05, "interface_dipole_eV": 0.05}, "definitions": {"electron_barrier_eV": "The substrate's conduction edge less the Fermi level.", "hole_barrier_eV": "The Fermi level less the substrate's valence edge.", "work_of_separation_J_per_m2": "The energy to part the interface into two relaxed slabs, with the film still strained.", "shortest_distance_across_A": "The shortest distance between an atom of the substrate and one of the film.", "interface_dipole_eV": "How far joining raises the film's levels against the substrate's, from where a common vacuum level puts them.", "standard_errors": "Rough allowances for tied endings, a field in a slab, charge in r²SCAN's bands or a semimetal's gap on the k-mesh. They aren't statistical, and leave out the method's own error."}, "search": ["the learned potential PET-MAD, with D3's dispersion, relaxed 32 placings of 2 pairs of endings, and has a work of separation of 1.65 J/m² for this one", "CaCd₂Sb₂ ends, before relaxing and in one cell of its face, in Cd, Sb at 1.0 Å, Ca at 2.8 Å", "CuAl₂ ends, before relaxing and in one cell of its face, in Al, Cu₂ at 0.8 Å, Al at 1.5 Å, Al₂ at 2.9 Å"], "other_endings": ["in the same DFT with CuAl₂ ending in Al₂, Al at 1.3 Å, Cu₂ at 2.1 Å, Al at 2.9 Å, which ranks 0.54 J/m² behind: electron barrier 0.44 eV, hole barrier 0.14 eV, dipole +0.60 eV and work of separation 0.94 J/m², with a bare work function of 4.46 eV for CuAl₂ and Al–Cd nearest across (its joined cell's furthest atom, of Al, moved 0.20 Å)"], "bonding": "shortest distance across 2.76 Å (Cu–Cd, the film's atom first); contacts within 1.17 times their covalent radii and 0.7 Å of both atoms' shortest: Cu–Cd 10.6 per nm² at 2.76 Å, Al–Sb 5.3 per nm² at 2.81 Å, Al–Cd 5.3 per nm² at 2.94 Å", "structure": {"cell_A": [[4.666, 0.0, 0.0], [-2.333, 4.041, 0.0], [0.0, 0.0, 48.0]], "symbols": "Cd Sb Ca Sb Cd Cd Sb Ca Sb Cd Cd Sb Ca Sb Cd Al Al Al Cu Cu Al Al Al Al Cu Cu Al Al Al Al Cu Cu Al", "substrate_atoms": 15, "positions_from_the_learned_potential_A": [[2.33, 1.35, 7.09], [-0.0, 2.7, 7.64], [0.0, 0.0, 9.6], [2.33, 1.35, 11.37], [-0.0, 2.69, 12.39], [2.33, 1.35, 14.35], [-0.0, 2.69, 15.36], [0.0, 0.0, 17.16], [2.33, 1.35, 18.95], [-0.0, 2.69, 19.96], [2.33, 1.35, 21.93], [-0.0, 2.69, 22.93], [2.33, 4.04, 24.7], [2.32, 1.34, 26.47], [0.03, 2.72, 27.59], [-0.85, 2.21, 40.9], [1.5, 0.87, 40.91], [1.5, 3.56, 39.71], [0.33, 1.54, 38.71], [-0.84, 3.56, 38.7], [2.66, 1.54, 37.93], [0.31, 0.19, 36.55], [0.37, 2.91, 36.55], [2.67, 1.54, 35.23], [-0.83, 3.56, 34.4], [0.33, 1.54, 34.39], [1.5, 3.56, 33.52], [-0.87, 2.2, 32.25], [1.5, 0.87, 32.21], [1.47, 3.55, 30.82], [0.29, 1.53, 30.07], [-0.87, 3.53, 30.08], [2.61, 1.51, 29.25]], "relaxed_positions_A": [[2.33, 1.35, 7.09], [-0.0, 2.7, 7.64], [0.0, 0.0, 9.6], [2.33, 1.35, 11.37], [0.0, 2.69, 12.39], [2.33, 1.35, 14.35], [0.0, 2.69, 15.36], [0.0, 0.0, 17.16], [2.33, 1.35, 18.95], [0.0, 2.69, 19.96], [2.33, 1.35, 21.93], [0.01, 2.69, 22.92], [2.33, 4.04, 24.7], [2.32, 1.35, 26.47], [0.03, 2.72, 27.61], [-0.84, 2.21, 40.94], [1.5, 0.87, 40.94], [1.5, 3.56, 39.74], [0.33, 1.54, 38.74], [-0.83, 3.56, 38.74], [2.67, 1.54, 37.96], [0.31, 0.19, 36.59], [0.37, 2.91, 36.59], [2.67, 1.54, 35.27], [-0.83, 3.56, 34.42], [0.34, 1.55, 34.42], [1.5, 3.57, 33.56], [-0.88, 2.18, 32.25], [1.5, 0.88, 32.22], [1.46, 3.54, 30.85], [0.28, 1.52, 30.08], [-0.88, 3.53, 30.09], [2.59, 1.5, 29.27]], "largest_force_eV_per_A": 0.022}, "notes_on_the_results": {"warnings": ["A negative barrier's size isn't reliable, since the edges were corrected after the charge had settled, and the k-mesh misses the band's extremum. It means that there is little or no barrier, and that the other is about the gap."]}, "run_times": ["structure search with the learned potential PET-MAD and D3 (33 atoms): 70 s on 16 vCPUs (AMD EPYC).", "r²SCAN+rVV10 potentials and edges of a bulk crystal in our DFT code (5 atoms): 4 s on 16 vCPUs (AMD EPYC).", "HSE06 band edges of a bulk crystal in our DFT code (5 atoms): 7 s on 16 vCPUs (AMD EPYC).", "r²SCAN+rVV10 relaxation of a slab in our DFT code, 5 runs (15 to 33 atoms): 17 to 81 s each on 16 vCPUs (AMD EPYC).", "r²SCAN+rVV10 single point of a slab in our DFT code, 5 runs (15 to 33 atoms): 16 to 132 s each on 16 vCPUs (AMD EPYC, Intel Xeon)."]}